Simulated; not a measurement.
{"reaction": "Ni(tmeda)Cl2 + CH3OH → Ni(tmeda)(CH3O)Cl + HCl", "what": "Protolysis in the gas: the CH3O of CH3OH takes the place of Cl on Ni, and that leaves with its H.", "abbreviations": {"tmeda": "tetramethylethylenediamine, C6H16N2"}, "about": "One reaction of two uncharged molecules in the gas. The first is a precursor for atomic layer or chemical vapour deposition, a fragment of one or the product of its earlier exchanges, and the other a co-reactant, etchant, by-product or radical that it may meet. Such reactions run where doses overlap, and are only analogues of those on a surface. The reaction was listed by rule, so the same pair may react faster in another way, and its molecules may never have been made. Each is taken as a monomer, though some, such as BH3 and many of Al's, dimerise. Formulas show which atoms are joined, and no multiple bonds.", "method": {"program": "PySCF 2.15.1, in Gaussian basis sets with density fitting. Elements beyond Kr have scalar-relativistic core potentials, and lighter ones no relativity.", "search": "The learned potential OrbMol-v2 searched each molecule's shapes, conformers and spins. It sought the path from random guesses with the bonds half made, and by drawing the free molecules together, and followed each saddle down on both sides. Isomers of one complex are taken to interconvert freely.", "structures": "The lowest few forms of each molecule and the lowest path's saddles were relaxed in ωB97X-D3(BJ), in def2-TZVP with def2-SVP on C and H. So were that path's intermediates, and the reactants' complex and the deepest one where the potential binds them by over 34 kJ/mol, in one whole spin. That functional also gave the harmonic vibrations (by finite differences), the dipoles, the Mayer bond orders and the Hirshfeld charges, whose free atoms are spherical, spin-restricted Hartree–Fock ones.", "energies": "Single points on those structures in def2-TZVPD, with no counterpoise correction. ωB97M-V is the main method, and each molecule has the spin that is lowest in it. Open shells are unrestricted, and so is a singlet saddle, pair's complex or molecule with a partly filled d shell, where ωB97X-D3(BJ) finds that lower. Those states were tested for stability only in that functional, from which the others start. The d⁰ molecules of Cr, Ru and Os were tested too, unless a doubt says otherwise, but are taken as open shells only where all four functionals prefer that by 8 kJ/mol or more, since exact exchange favours it. Other singlet molecules are restricted and untested. r²SCAN has no exact exchange, and usually puts barriers too low. Spin–orbit coupling is left out, but for the levels of free O, OH and halogen atoms, which are from separate first-order PBE0 runs in our DFT code.", "thermal_terms": "Ideal gases at 1 bar, of rigid rotors with unscaled harmonic vibrations, each in one conformer. The entropy of modes under about 100 cm⁻¹ is damped by Grimme's formula. All the methods share these terms.", "rates": "Transition-state theory from the free reactants over each saddle, with Eckart's tunnelling. That is in series with their meeting, as hard spheres 5 Å across, and with the products' parting, by detailed balance with such a meeting (or for a single product, with its falling apart at kT/h). They're forward rates, in the limit of high pressure, with any complex in a steady state. An error of 10 kJ/mol changes one eightfold at 300 °C. The shared entropies' error can be tenfold too, and isn't in the spread."}, "known_errors": ["Against measurements on small molecules, ωB97M-V missed three of our five marks. Its reaction enthalpies are off by 7 kJ/mol on average (8%) in 27 cases with no transition metal, which passed, and by 20 (24%) in 14 with one, which missed. Its 16 rates of abstraction are off threefold on average, which passed. Its 12 other rates are off twentyfold, and their changes between like cases by 106%, which missed. The worst are its only two of transition metals: Ti(NMe2)4 with NH3 is ten million times too slow, for no known reason, and Fe(CO)4 with H2, which changes spin, 20,000 times too fast. Its 20 activation energies are off by 7 kJ/mol (42%), which missed. In that order CCSD(T), which lacks that Ti case, is off by 6%, 16%, elevenfold, eightfold and 21%. Four more cases have no calculated rate. Nearly all the rates are of silanes and germanes, and none is of Mo, W, Ru, Rh or Ir, nor of an exchange between centres, a silylation, an addition to an oxo or a transfer of O.", "In 47 random cases with a rate, most of them small, a separate search from other random starts gave one over ten times higher in 1 (2%), by 300,000 times, and over ten times lower in 2.", "DFT refines only the potential's lowest saddle for a stage, unless that fails. "], "molecules": {"Ni(tmeda)Cl2": {"spin": "triplet", "reacting_bonds": ["Ni–Cl 2.21 Å, order 0.83"], "charges_e": ["Ni +0.28"], "dipole_D": 8.09, "symmetry_number": 2}, "CH3OH": {"spin": "singlet", "reacting_bonds": ["H–O 0.96 Å, order 0.98"], "dipole_D": 1.78, "symmetry_number": 1}, "Ni(tmeda)(CH3O)Cl": {"spin": "triplet", "other_spins_over_it_kJ_mol": {"singlet": {"ωB97M-V": 36.3, "PW6B95-D3(BJ)": 27.4, "PBE0-D3(BJ)": 36.0, "r²SCAN-D4": 18.6}}, "reacting_bonds": ["Ni–O 1.87 Å, order 0.75"], "charges_e": ["Ni +0.30"], "dipole_D": 6.82, "symmetry_number": 1}, "HCl": {"spin": "singlet", "reacting_bonds": ["H–Cl 1.28 Å, order 0.99"], "dipole_D": 1.26, "symmetry_number": 1}}, "reaction_enthalpy_at_298_K_kJ_mol": {"ωB97M-V": 101.9, "PW6B95-D3(BJ)": 103.4, "PBE0-D3(BJ)": 105.3, "r²SCAN-D4": 95.9, "range": "9.4 kJ/mol, 9% of their mean size", "signs": "agree"}, "of_which_zero_point_kJ_mol": -13.6, "reaction_entropy_at_298_K_J_mol_K": -11.4, "ωB97M-V_reaction_free_energy_at_1_bar_kJ_mol": {"100 °C": 106.6, "200 °C": 108.3, "300 °C": 109.9, "400 °C": 111.5}, "paths": [{"whole_spin": "triplet", "tries": 72, "path": "The lowest found. A lower one may exist.", "stages": [{"no_barrier": "On the potential the free products can fall together into the reactants' complex with no barrier. ωB97X-D3(BJ) single points at 21 places on that approach, from +3 to -181 kJ/mol over those molecules in their lowest spins, show none over 4 kJ/mol, though one between two of them wouldn't show, and that functional and basis tend to bind more than ωB97M-V does."}], "lowest_complexes_found": [{"what": "the reactants' complex", "enthalpy_over_the_free_reactants_at_298_K_kJ_mol": {"ωB97M-V": -59.3, "PW6B95-D3(BJ)": -56.9, "PBE0-D3(BJ)": -52.6, "r²SCAN-D4": -56.5, "range": "6.7 kJ/mol, 12% of their mean size", "signs": "agree"}, "entropy_at_298_K_J_mol_K": -168.0, "parting": ["Ni–Cl 2.30 Å, order 0.70", "H–O 0.97 Å, order 0.91"], "forming": ["Ni–O 2.23 Å, order 0.27", "H–Cl 2.25 Å, order 0.10"], "charge_on_the_first_reactants_atoms_e": -0.09, "spin_on_them": 1.96}]}], "rates": {"no_saddle": "The methods enter only by the reaction's free energy, so their agreement says nothing of the rate's error.", "°C": [100, 200, 300, 400], "log10_rate_constant_cm3_per_molecule_and_s": {"ωB97M-V": [-24.3, -21.3, -19.3, -17.9], "PW6B95-D3(BJ)": [-24.5, -21.5, -19.5, -18.0], "PBE0-D3(BJ)": [-24.8, -21.7, -19.6, -18.2], "r²SCAN-D4": [-23.5, -20.6, -18.8, -17.5], "range": [1.3, 1.1, 0.8, 0.7]}, "ωB97M-V_log10_chance_per_collision": [-15.0, -12.0, -10.0, -8.7], "ωB97M-V_limited_at_300_°C_by": "the products' parting, so this is only a ceiling, and the need to line up can make the real rate far lower"}, "run_times": ["search over shapes, conformers and spins, with the learned potential OrbMol-v2, 2 runs (27 to 31 atoms): 150 to 188 s each on 16 vCPUs (AMD EPYC).", "ωB97X-D3(BJ) relaxations and vibrations, and single points in four functionals, in PySCF, 2 runs (27 to 31 atoms): 5,583 to 13,378 s each on 16 vCPUs (AMD EPYC, Intel Xeon).", "search over shapes, conformers and spins, with the learned potential OrbMol-v2, 2 runs (2 to 6 atoms): 10 to 12 s each on 4 vCPUs (AMD EPYC).", "ωB97X-D3(BJ) relaxations and vibrations, and single points in four functionals, in PySCF, 2 runs (2 to 6 atoms): 8 to 31 s each on 4 vCPUs (AMD EPYC).", "search for a reaction's path, with the learned potential OrbMol-v2 (33 atoms): 1,124 s on 16 vCPUs (AMD EPYC).", "ωB97X-D3(BJ) single points along a path, in PySCF (33 atoms): 4,392 s on 16 vCPUs (AMD EPYC).", "ωB97X-D3(BJ) relaxation of a complex, its vibrations, and single points in four functionals, in PySCF (33 atoms): 18,563 s on 16 vCPUs (AMD EPYC)."]}